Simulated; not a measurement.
{"material": "P-62m TaN(10-11) on I4₁/a NbO₂(100)", "family": "metals on semiconductors and insulators", "design": {"substrate": "NbO2", "film": "TaN", "fit": 1}, "method": "One abrupt interface between two stoichiometric slabs in vacuum, at 0 K, with the film strained to the substrate. Indices are on the axes of each space group's standard setting. Each crystal was relaxed beforehand in r²SCAN+rVV10 in VASP. The learned potential PET-MAD ranked its faces and endings, and with D3 chose the arrangement, and but for magnetic metals and some other magnets set the film's thinning and inner displacements and each slab's far face, which DFT holds as they are. r²SCAN+rVV10 in our DFT code (PAW, 480 eV, dipole correction) relaxed up to 6 Å on each side of the interface, and the same atoms of each slab alone, for up to three pairs of endings. The values are those of the pair with the highest work of separation less the cost of its two cuts, which is the potential's less what the bare slabs gain in DFT. Band edges are those of the unstrained bulk crystals in HSE06, plus any spin–orbit shift from r²SCAN in VASP, lined up by the atoms' potentials in each slab's middle, and followed to the interface along any field there.", "check_against_measurements": {"summary": "The barriers were compared with published measurements on 249 pairs, whatever face was measured and with a pair's two barriers related by its measured gap, and were 0.45 eV off for electrons and 0.53 for holes (root mean square), with the largest misses on wide gaps. Their differences between two substrates under one metal beat predicting none, though for electrons only narrowly without the gaps of over 5 eV, but those between two metals on one substrate didn't: they were 0.44 eV off against 0.38, though 70% of those measured at 0.2 eV or more had the right sign. The works were compared with those of 62 pairs, mostly from liquid drops on ceramics or glass and then raised by 28% (the median by which the solid metals' calculated surface energies exceed their liquids' measured surface tensions), and were 0.76 J/m² too high on average, most of all on nitrides, SiC and diamond, and their differences were worse than predicting none (1.04 against 0.54 J/m²). The dipole is unchecked. Where two metals' barriers were calculated to differ by 0.65 eV or more, the measured difference was typically a third of that, so a ranking of metals is the calculation's, and may not hold in real contacts. The 25 electron barriers that were calculated at 0.6 eV or less, with 1.5 eV or more for holes, were 0.5 eV too low on average. About a fifth of the library was added after this comparison: most of its magnets, ordered alloys and semimetals, every crystal of over 24 atoms, and those with Pr, Nd or a noble gas. Eleven electron barriers with those metals, seven of them Cr's, were then 0.77 eV off, or 0.43 without Cr on BN, which was 2.2 eV too low. Three more were stopped unfinished.", "properties": {"electron barrier": {"bar": "missed, with an error in a change of substrate of 0.63 eV, against a bar of 0.40 and 1.31 for predicting no change", "least_change_taken_as_resolved": "0.65 eV"}, "hole barrier": {"bar": "missed, with an error in a change of substrate of 0.80 eV, against a bar of 0.40 and 1.71 for predicting no change", "least_change_taken_as_resolved": "0.8 eV"}}, "failed": {"a barrier's change between two metals on one substrate": "an error of 0.44 eV, against a bar of 0.40 and 0.38 for predicting no change", "work of separation": "an error in a change of 1.04 J/m², against a bar of 0.45 and 0.54 for predicting no change"}}, "known_limit": "Against measurements of liquid metals on crystals with a gap, this method's works of separation did worse than predicting no change. They are those of ideal, clean faces, and can be many times the measured ones, above all on diamond, SiC and nitrides. Our DFT code often warns that a k-mesh, which is shifted off Γ, lacks the crystal's symmetry. For 107 bulk crystals with that warning, the HSE06 gaps were within 0.1 eV of VASP's. Its effect on the slabs is untested.", "warnings": ["Only those faces of NbO₂ that have small cells were tried, so it may have one of lower energy.", "Nothing tests how far the two crystals would react in time, or whether this interface could be grown. Other faces, endings or oxygen contents can give very different values."], "caution": "Some of these results are doubtful; see the notes after them.", "substrate": {"formula": "NbO2", "space_group": "I4_1/a", "lattice_lengths_A": [13.685, 13.685, 5.986], "face": "(100)", "cells_in_the_ending": 1, "outer_planes_before_relaxing": "O₄, Nb₈O₈ at 1.5 Å, O₄ at 3.0 Å", "on_the_relaxed_bare_face": "each element's outermost atom lies at a depth of 0.0 Å for O and 1.1 Å for Nb", "hse06_gap_eV": 1.52, "r2scan_rvv10_gap_without_spin_orbit_coupling_eV": 0.72, "spin_orbit_coupling_included": true, "bare_ionisation_energy_eV": 4.9, "bare_electron_affinity_eV": 3.38}, "film": {"formula": "TaN", "space_group": "P-62m", "lattice_lengths_A": [5.193, 5.193, 2.905], "face": "(10-11)", "cells_in_the_ending": 1, "outer_planes_before_relaxing": "N, Ta at 0.6 Å, TaN at 1.0 Å, Ta at 1.4 Å", "on_the_relaxed_bare_face": "each element's outermost atom lies at a depth of 0.0 Å for N and 0.6 Å for Ta", "note": "The lattice lengths are the unstrained crystal's, and the bare levels the strained film's.", "bare_work_function_eV": 4.12}, "fit": "3 cells of TaN(10-11) on 1 of NbO₂(100), with [11-2-3] along [001], in 81.9 Å² and 282 atoms; the film is strained by +2.5% and −4.2% in the plane and +0.8% along its normal", "values": {"electron_barrier_eV": 0.71, "hole_barrier_eV": 0.81, "work_of_separation_J_per_m2": 2.02, "shortest_distance_across_A": 1.94, "interface_dipole_eV": 0.03}, "standard_errors": {"work_of_separation_J_per_m2": 0.03, "electron_barrier_eV": 0.12, "hole_barrier_eV": 0.12, "interface_dipole_eV": 0.12, "shortest_distance_across_A": 0.01}, "definitions": {"electron_barrier_eV": "The substrate's conduction edge less the Fermi level.", "hole_barrier_eV": "The Fermi level less the substrate's valence edge.", "work_of_separation_J_per_m2": "The energy to part the interface into two relaxed slabs, with the film still strained.", "shortest_distance_across_A": "The shortest distance between an atom of the substrate and one of the film.", "interface_dipole_eV": "How far joining raises the film's levels against the substrate's, from where a common vacuum level puts them.", "standard_errors": "Rough allowances for tied endings, a field in a slab, charge in r²SCAN's bands or a semimetal's gap on the k-mesh. They aren't statistical, and leave out the method's own error."}, "search": ["the learned potential PET-MAD, with D3's dispersion, relaxed 32 placings of 2 pairs of endings, and has a work of separation of 1.89 J/m² for this one", "NbO₂ ends, before relaxing and in one cell of its face, in O₄, Nb₈O₈ at 1.5 Å, O₄ at 3.0 Å", "TaN ends, before relaxing and in one cell of its face, in N, Ta at 0.6 Å, TaN at 1.0 Å, Ta at 1.4 Å"], "other_endings": ["in the same DFT with NbO₂ ending in another arrangement of the same planes, which ranks 0.00 J/m² behind: electron barrier 0.48 eV, hole barrier 1.04 eV, dipole +0.27 eV and work of separation 1.96 J/m², with a bare ionisation energy of 4.89 eV for NbO₂ and Ta–O nearest across (its joined cell's furthest atom, of O, moved 1.16 Å; less sure, for a field in a slab and states deep in a bare slab's gap)", "another pair of endings ties with the first, in this ranking or in the potential's alone, so its values could have come first"], "bonding": "shortest distance across 1.94 Å (Ta–O, the film's atom first); contacts within 1.17 times their covalent radii and 0.7 Å of both atoms' shortest: Ta–O 7.3 per nm² at 1.94–2.21 Å, N–Nb 3.7 per nm² at 2.04–2.30 Å, Ta–Nb 1.2 per nm² at 3.07 Å", "structure": {"cell_A": [[5.986, 0.0, 0.0], [0.0, 13.685, 0.0], [0.0, 0.0, 53.76]], "symbols": "O O O O Nb Nb O O O O Nb Nb O O Nb Nb O O Nb Nb O O O O O O O O Nb Nb O O Nb Nb O O Nb Nb O O O O Nb Nb O O O O O O O O Nb Nb O O O O Nb Nb O O Nb Nb O O Nb Nb O O O O O O O O Nb Nb Nb Nb O O O O Nb Nb O O O O Nb Nb O O O O O O O O Nb Nb O O O O Nb Nb O O Nb Nb O O Nb Nb O O O O O O O O Nb Nb O O Nb Nb O O Nb Nb O O O O Nb Nb O O O O O O O O Nb Nb O O O O Nb Nb O O Nb Nb O O Nb Nb O O O O O O O O Nb Nb O O Nb Nb O O Nb Nb O O O O Nb Nb O O O O N Ta Ta N Ta N N Ta Ta N Ta N N Ta Ta N Ta N N Ta Ta N Ta N N Ta Ta N Ta N N Ta Ta N Ta N N Ta Ta N Ta N N Ta Ta N Ta N N Ta Ta N Ta N N Ta Ta N Ta N N Ta Ta N Ta N N Ta Ta N Ta N N Ta Ta N Ta N N Ta Ta N Ta N N Ta Ta N Ta N", "substrate_atoms": 192, "positions_from_the_learned_potential_A": [[5.23, 12.0, 7.32], [5.25, 5.16, 7.32], [2.25, 12.0, 7.36], [2.23, 5.16, 7.35], [2.05, 1.74, 8.82], [2.44, 8.58, 8.81], [3.79, 7.15, 8.38], [0.7, 0.31, 8.38], [0.7, 3.18, 8.41], [3.79, 10.02, 8.41], [0.72, 11.84, 8.48], [3.76, 5.0, 8.48], [3.76, 3.04, 8.51], [0.72, 9.89, 8.51], [3.75, 12.17, 8.54], [0.73, 5.33, 8.54], [0.7, 7.28, 8.48], [3.78, 0.44, 8.48], [5.09, 8.58, 8.99], [5.39, 1.74, 8.99], [2.24, 12.02, 9.95], [2.25, 5.17, 9.95], [5.24, 11.98, 9.94], [5.23, 5.14, 9.94], [2.51, 1.6, 10.61], [1.98, 8.46, 10.61], [5.17, 1.68, 10.8], [5.3, 8.52, 10.8], [2.45, 5.07, 12.0], [2.04, 11.92, 12.0], [0.72, 6.39, 12.04], [3.77, 13.23, 12.04], [3.63, 1.47, 12.21], [0.86, 8.32, 12.21], [3.72, 10.56, 11.98], [0.76, 3.72, 11.99], [0.95, 1.76, 12.03], [3.54, 8.6, 12.03], [0.71, 10.39, 12.03], [3.78, 3.54, 12.03], [3.84, 6.62, 12.04], [0.64, 13.47, 12.04], [5.36, 11.9, 12.21], [5.11, 5.06, 12.21], [5.22, 1.72, 13.44], [5.25, 8.56, 13.44], [2.31, 1.71, 13.63], [2.18, 8.55, 13.63], [2.18, 5.14, 13.97], [2.31, 11.98, 13.97], [5.25, 5.13, 14.15], [5.22, 11.97, 14.15], [5.08, 8.56, 15.36], [5.39, 1.72, 15.36], [0.68, 0.17, 15.5], [3.81, 7.01, 15.5], [3.79, 10.09, 15.51], [0.7, 3.25, 15.51], [3.56, 5.0, 15.51], [0.93, 11.84, 15.51], [0.74, 9.93, 15.51], [3.75, 3.09, 15.51], [0.9, 5.28, 15.51], [3.59, 12.12, 15.51], [3.76, 0.36, 15.51], [0.73, 7.2, 15.51], [2.07, 1.71, 15.64], [2.42, 8.55, 15.64], [5.25, 5.13, 16.89], [5.23, 11.97, 16.89], [2.19, 5.13, 17.04], [2.3, 11.98, 17.04], [5.29, 8.55, 17.39], [5.19, 1.71, 17.39], [2.24, 8.56, 17.55], [2.25, 1.71, 17.55], [5.42, 11.97, 18.8], [5.06, 5.13, 18.8], [0.59, 8.4, 18.92], [3.89, 1.56, 18.92], [3.73, 13.33, 18.92], [0.76, 6.49, 18.92], [0.76, 3.75, 18.93], [3.73, 10.6, 18.93], [3.92, 8.68, 18.93], [0.57, 1.84, 18.93], [3.69, 3.6, 18.93], [0.8, 10.44, 18.93], [0.81, 13.52, 18.93], [3.68, 6.67, 18.93], [2.4, 5.13, 19.08], [2.09, 11.97, 19.08], [2.23, 8.56, 20.28], [2.26, 1.72, 20.28], [5.3, 8.55, 20.47], [5.17, 1.71, 20.47], [5.17, 11.98, 20.81], [5.3, 5.14, 20.81], [2.26, 11.97, 21.0], [2.23, 5.13, 21.0], [2.09, 1.72, 22.2], [2.4, 8.56, 22.2], [3.68, 7.01, 22.34], [0.81, 0.17, 22.34], [0.8, 3.25, 22.35], [3.69, 10.09, 22.35], [0.57, 11.84, 22.35], [3.92, 5.0, 22.35], [3.73, 3.09, 22.35], [0.76, 9.93, 22.35], [3.89, 12.12, 22.36], [0.59, 5.28, 22.36], [0.76, 7.2, 22.36], [3.73, 0.36, 22.36], [5.06, 8.55, 22.48], [5.42, 1.71, 22.48], [2.25, 11.97, 23.73], [2.24, 5.13, 23.73], [5.19, 11.98, 23.89], [5.29, 5.13, 23.89], [2.3, 1.71, 24.24], [2.19, 8.55, 24.24], [5.23, 1.71, 24.39], [5.25, 8.56, 24.39], [2.42, 5.13, 25.64], [2.07, 11.97, 25.64], [0.73, 6.49, 25.77], [3.76, 13.33, 25.77], [3.59, 1.56, 25.77], [0.9, 8.4, 25.77], [3.75, 10.6, 25.77], [0.74, 3.75, 25.77], [0.93, 1.84, 25.77], [3.56, 8.68, 25.77], [0.7, 10.44, 25.77], [3.79, 3.6, 25.77], [3.81, 6.67, 25.78], [0.68, 13.52, 25.78], [5.39, 11.97, 25.92], [5.08, 5.13, 25.92], [5.22, 1.72, 27.13], [5.25, 8.56, 27.13], [2.31, 1.71, 27.31], [2.18, 8.55, 27.31], [2.18, 5.14, 27.65], [2.31, 11.98, 27.65], [5.25, 5.13, 27.84], [5.22, 11.97, 27.84], [5.13, 8.56, 29.09], [5.37, 1.72, 29.03], [0.67, 0.19, 29.08], [3.85, 6.98, 29.14], [3.79, 10.12, 29.14], [0.7, 3.24, 29.13], [3.57, 4.99, 29.25], [0.89, 11.82, 29.17], [0.82, 9.91, 29.13], [3.71, 3.07, 29.2], [0.86, 5.27, 29.25], [3.56, 12.13, 29.24], [3.75, 0.36, 29.17], [0.76, 7.18, 29.13], [2.03, 1.7, 29.29], [2.49, 8.54, 29.25], [5.24, 5.01, 30.67], [5.3, 11.88, 30.53], [2.2, 5.17, 30.75], [2.13, 12.17, 30.66], [5.58, 8.6, 31.11], [5.26, 1.75, 31.06], [2.08, 8.45, 31.17], [2.06, 1.65, 31.21], [5.33, 11.59, 32.48], [5.09, 5.01, 32.74], [3.88, 13.32, 32.16], [0.7, 6.51, 32.67], [0.8, 8.47, 32.79], [3.81, 1.66, 32.5], [0.88, 3.67, 33.1], [3.56, 10.69, 32.12], [3.85, 8.63, 32.01], [0.52, 1.6, 32.65], [3.53, 3.6, 32.4], [1.08, 10.69, 32.69], [0.6, 13.24, 32.67], [3.9, 6.69, 32.41], [2.41, 5.2, 32.8], [2.44, 12.19, 32.8], [2.65, 8.58, 33.57], [2.23, 1.34, 33.71], [5.13, 9.53, 33.5], [4.85, 1.1, 34.17], [5.47, 11.68, 46.44], [4.33, 13.19, 45.83], [3.24, 2.72, 45.54], [4.2, 4.46, 45.63], [0.55, 1.23, 45.13], [4.36, 1.24, 44.59], [4.13, 12.27, 44.04], [2.81, 0.22, 43.51], [5.93, 12.45, 43.11], [0.71, 0.61, 43.08], [5.01, 1.96, 42.68], [2.94, 1.85, 42.12], [4.7, 3.79, 41.59], [1.38, 0.87, 41.04], [4.46, 13.1, 40.62], [5.23, 1.26, 40.63], [3.58, 2.61, 40.21], [5.48, 11.64, 39.65], [3.25, 4.46, 39.15], [5.97, 1.52, 38.51], [3.06, 0.12, 38.11], [3.88, 1.96, 38.12], [0.13, 12.39, 37.71], [4.04, 12.29, 37.18], [5.92, 0.54, 36.52], [4.54, 2.24, 35.99], [3.6, 5.24, 35.62], [0.28, 11.62, 35.69], [4.64, 12.97, 35.27], [4.81, 3.92, 34.71], [3.47, 7.12, 46.44], [2.34, 8.63, 45.83], [1.24, 11.84, 45.54], [2.2, 13.58, 45.63], [4.54, 10.36, 45.13], [2.36, 10.36, 44.59], [2.13, 7.71, 44.04], [0.82, 9.34, 43.51], [3.94, 7.89, 43.11], [4.7, 9.74, 43.08], [3.01, 11.08, 42.68], [0.94, 10.98, 42.12], [2.7, 12.92, 41.59], [5.37, 9.99, 41.04], [2.47, 8.54, 40.62], [3.23, 10.39, 40.63], [1.57, 11.75, 40.21], [3.48, 7.06, 39.69], [1.29, 13.58, 39.09], [3.92, 10.66, 38.58], [1.01, 9.21, 38.19], [1.8, 11.03, 38.19], [4.1, 7.81, 37.79], [1.99, 7.69, 37.3], [3.84, 9.67, 36.68], [2.38, 11.31, 36.16], [1.76, 0.81, 35.61], [4.24, 7.1, 35.77], [2.56, 8.5, 35.49], [2.62, 12.8, 34.75], [1.48, 2.56, 46.44], [0.34, 4.06, 45.83], [5.23, 7.28, 45.54], [0.21, 9.02, 45.63], [2.54, 5.8, 45.13], [0.37, 5.8, 44.59], [0.14, 3.15, 44.04], [4.81, 4.78, 43.51], [1.94, 3.32, 43.11], [2.7, 5.18, 43.08], [1.02, 6.52, 42.68], [4.93, 6.42, 42.12], [0.71, 8.36, 41.59], [3.38, 5.43, 41.04], [0.47, 3.98, 40.62], [1.24, 5.82, 40.63], [5.55, 7.17, 40.22], [1.5, 2.5, 39.66], [5.23, 9.01, 39.14], [1.9, 6.08, 38.61], [5.02, 4.57, 38.17], [5.74, 6.43, 38.22], [2.16, 3.28, 37.74], [0.1, 3.17, 37.14], [1.83, 5.15, 36.7], [0.36, 6.73, 36.19], [5.54, 9.81, 35.56], [2.47, 2.7, 35.78], [0.78, 4.01, 35.25], [0.63, 8.2, 34.86]], "relaxed_positions_A": [[5.23, 12.0, 7.32], [5.25, 5.16, 7.32], [2.25, 12.0, 7.36], [2.23, 5.16, 7.35], [2.05, 1.74, 8.82], [2.44, 8.58, 8.81], [3.79, 7.15, 8.38], [0.7, 0.31, 8.38], [0.7, 3.18, 8.41], [3.79, 10.02, 8.41], [0.72, 11.84, 8.48], [3.76, 5.0, 8.48], [3.76, 3.04, 8.51], [0.72, 9.89, 8.51], [3.75, 12.17, 8.54], [0.73, 5.33, 8.54], [0.7, 7.28, 8.48], [3.78, 0.44, 8.48], [5.09, 8.58, 8.99], [5.39, 1.74, 8.99], [2.24, 12.02, 9.95], [2.25, 5.17, 9.95], [5.24, 11.98, 9.94], [5.23, 5.14, 9.94], [2.51, 1.6, 10.61], [1.98, 8.46, 10.61], [5.17, 1.68, 10.8], [5.3, 8.52, 10.8], [2.45, 5.07, 12.0], [2.04, 11.92, 12.0], [0.72, 6.39, 12.04], [3.77, 13.23, 12.04], [3.63, 1.47, 12.21], [0.86, 8.32, 12.21], [3.72, 10.56, 11.98], [0.76, 3.72, 11.99], [0.95, 1.76, 12.03], [3.54, 8.6, 12.03], [0.71, 10.39, 12.03], [3.78, 3.54, 12.03], [3.84, 6.62, 12.04], [0.64, 13.47, 12.04], [5.36, 11.9, 12.21], [5.11, 5.06, 12.21], [5.22, 1.72, 13.44], [5.25, 8.56, 13.44], [2.31, 1.71, 13.63], [2.18, 8.55, 13.63], [2.18, 5.14, 13.97], [2.31, 11.98, 13.97], [5.25, 5.13, 14.15], [5.22, 11.97, 14.15], [5.08, 8.56, 15.36], [5.39, 1.72, 15.36], [0.68, 0.17, 15.5], [3.81, 7.01, 15.5], [3.79, 10.09, 15.51], [0.7, 3.25, 15.51], [3.56, 5.0, 15.51], [0.93, 11.84, 15.51], [0.74, 9.93, 15.51], [3.75, 3.09, 15.51], [0.9, 5.28, 15.51], [3.59, 12.12, 15.51], [3.76, 0.36, 15.51], [0.73, 7.2, 15.51], [2.07, 1.71, 15.64], [2.42, 8.55, 15.64], [5.25, 5.13, 16.89], [5.23, 11.97, 16.89], [2.19, 5.13, 17.04], [2.3, 11.98, 17.04], [5.29, 8.55, 17.39], [5.19, 1.71, 17.39], [2.24, 8.56, 17.55], [2.25, 1.71, 17.55], [5.42, 11.97, 18.8], [5.06, 5.13, 18.8], [0.59, 8.4, 18.92], [3.89, 1.56, 18.92], [3.73, 13.33, 18.92], [0.76, 6.49, 18.92], [0.76, 3.75, 18.93], [3.73, 10.6, 18.93], [3.92, 8.68, 18.93], [0.57, 1.84, 18.93], [3.69, 3.6, 18.93], [0.8, 10.44, 18.93], [0.81, 13.52, 18.93], [3.68, 6.67, 18.93], [2.4, 5.13, 19.08], [2.09, 11.97, 19.08], [2.23, 8.56, 20.28], [2.26, 1.72, 20.28], [5.3, 8.55, 20.47], [5.17, 1.71, 20.47], [5.17, 11.98, 20.81], [5.3, 5.14, 20.81], [2.26, 11.97, 21.0], [2.23, 5.13, 21.0], [2.09, 1.72, 22.2], [2.4, 8.56, 22.2], [3.68, 7.01, 22.34], [0.81, 0.17, 22.34], [0.8, 3.25, 22.35], [3.69, 10.09, 22.35], [0.57, 11.84, 22.35], [3.92, 5.0, 22.35], [3.73, 3.09, 22.35], [0.76, 9.93, 22.35], [3.89, 12.12, 22.36], [0.59, 5.28, 22.36], [0.76, 7.2, 22.36], [3.73, 0.36, 22.36], [5.06, 8.55, 22.48], [5.42, 1.71, 22.48], [2.25, 11.97, 23.73], [2.24, 5.13, 23.73], [5.19, 11.98, 23.89], [5.29, 5.13, 23.89], [2.3, 1.71, 24.24], [2.19, 8.55, 24.24], [5.23, 1.71, 24.39], [5.25, 8.56, 24.39], [2.42, 5.13, 25.64], [2.07, 11.97, 25.64], [0.73, 6.49, 25.77], [3.76, 13.33, 25.77], [3.59, 1.56, 25.77], [0.9, 8.4, 25.77], [3.75, 10.6, 25.77], [0.74, 3.75, 25.77], [0.93, 1.84, 25.77], [3.56, 8.68, 25.77], [0.7, 10.44, 25.77], [3.79, 3.6, 25.77], [3.81, 6.67, 25.78], [0.68, 13.52, 25.78], [5.39, 11.97, 25.92], [5.08, 5.13, 25.92], [5.22, 1.72, 27.13], [5.25, 8.56, 27.13], [2.31, 1.71, 27.31], [2.18, 8.55, 27.31], [2.18, 5.14, 27.65], [2.31, 11.98, 27.65], [5.25, 5.13, 27.84], [5.22, 11.97, 27.84], [5.13, 8.57, 29.1], [5.37, 1.71, 29.04], [0.69, 0.2, 29.11], [3.86, 6.96, 29.2], [3.81, 10.14, 29.15], [0.68, 3.23, 29.18], [3.59, 5.01, 29.25], [0.91, 11.85, 29.15], [0.8, 9.94, 29.14], [3.75, 3.05, 29.25], [0.9, 5.25, 29.25], [3.55, 12.12, 29.21], [3.75, 0.38, 29.22], [0.74, 7.17, 29.2], [2.08, 1.72, 29.31], [2.48, 8.56, 29.25], [5.24, 4.97, 30.75], [5.28, 11.99, 30.47], [2.21, 5.14, 30.78], [2.17, 12.04, 30.71], [5.6, 8.67, 31.14], [5.33, 1.66, 31.15], [2.09, 8.48, 31.18], [2.07, 1.65, 31.25], [5.45, 11.7, 32.33], [5.17, 4.95, 32.73], [3.85, 13.34, 32.17], [0.72, 6.52, 32.66], [0.81, 8.42, 32.82], [3.82, 1.66, 32.51], [0.94, 3.61, 33.05], [3.77, 10.63, 32.19], [3.87, 8.47, 31.98], [0.57, 1.63, 32.74], [3.55, 3.6, 32.44], [1.0, 10.62, 32.79], [0.67, 13.18, 32.85], [3.91, 6.61, 32.43], [2.42, 5.16, 32.87], [2.58, 12.04, 32.87], [2.64, 8.7, 33.48], [2.27, 1.31, 33.73], [5.09, 9.04, 33.61], [4.88, 1.05, 34.17], [5.66, 11.62, 46.41], [4.53, 13.13, 45.8], [3.43, 2.66, 45.51], [4.39, 4.4, 45.59], [0.74, 1.17, 45.1], [4.55, 1.18, 44.56], [4.32, 12.21, 44.01], [3.0, 0.16, 43.47], [6.12, 12.39, 43.08], [0.9, 0.55, 43.05], [5.2, 1.9, 42.65], [3.13, 1.79, 42.09], [4.89, 3.73, 41.56], [1.57, 0.81, 41.01], [4.65, 13.04, 40.59], [5.42, 1.2, 40.6], [3.76, 2.55, 40.17], [5.65, 11.56, 39.63], [3.43, 4.38, 39.12], [6.1, 1.46, 38.5], [3.21, 0.04, 38.11], [4.02, 1.88, 38.12], [0.29, 12.33, 37.69], [4.21, 12.22, 37.15], [6.03, 0.49, 36.54], [4.67, 2.2, 36.0], [3.76, 5.22, 35.64], [0.48, 11.61, 35.69], [4.83, 12.9, 35.24], [4.92, 3.84, 34.73], [3.66, 7.06, 46.41], [2.53, 8.57, 45.8], [1.43, 11.78, 45.51], [2.4, 13.52, 45.59], [4.73, 10.3, 45.1], [2.55, 10.3, 44.56], [2.33, 7.65, 44.01], [1.01, 9.28, 43.47], [4.13, 7.83, 43.08], [4.89, 9.68, 43.05], [3.2, 11.02, 42.65], [1.13, 10.92, 42.09], [2.89, 12.86, 41.56], [5.56, 9.93, 41.01], [2.66, 8.48, 40.59], [3.42, 10.33, 40.6], [1.76, 11.68, 40.18], [3.66, 6.99, 39.65], [1.44, 13.51, 39.09], [4.1, 10.59, 38.55], [1.19, 9.16, 38.16], [1.98, 11.0, 38.17], [4.29, 7.75, 37.75], [2.19, 7.64, 37.23], [4.0, 9.6, 36.68], [2.57, 11.25, 36.14], [1.87, 0.75, 35.63], [4.47, 7.08, 35.74], [2.81, 8.44, 35.4], [2.81, 12.77, 34.77], [1.67, 2.5, 46.41], [0.54, 4.0, 45.8], [5.42, 7.22, 45.51], [0.4, 8.96, 45.59], [2.73, 5.74, 45.1], [0.56, 5.74, 44.56], [0.33, 3.09, 44.01], [5.0, 4.72, 43.47], [2.13, 3.26, 43.08], [2.9, 5.12, 43.05], [1.21, 6.46, 42.65], [5.12, 6.36, 42.09], [0.9, 8.3, 41.56], [3.57, 5.37, 41.01], [0.66, 3.92, 40.59], [1.43, 5.76, 40.6], [5.75, 7.11, 40.19], [1.67, 2.42, 39.63], [5.41, 8.94, 39.12], [2.1, 6.02, 38.57], [5.21, 4.57, 38.15], [5.97, 6.42, 38.18], [2.32, 3.2, 37.72], [0.23, 3.11, 37.14], [2.0, 5.05, 36.69], [0.57, 6.67, 36.15], [5.73, 9.78, 35.58], [2.62, 2.61, 35.77], [0.92, 3.94, 35.23], [0.87, 8.2, 34.92]], "largest_force_eV_per_A": 0.081}, "notes_on_the_results": {"warnings": ["The slab of NbO₂ carries a field, by which its levels are put 0.30 eV higher at the interface than in its middle. The values are less sure for that.", "Alone, the slab of NbO₂ has states deep in its gap, as a face that isn't fully reconstructed does. Its bare levels, the dipole and the work may therefore be far from a real surface's, and so may the line-up where the crystals hardly bond."]}, "run_times": ["structure search with the learned potential PET-MAD and D3 (282 atoms): 782 s on 16 vCPUs (Intel Xeon).", "r²SCAN+rVV10 potentials and edges of a bulk crystal in our DFT code (48 atoms): 22 s on 16 vCPUs (AMD EPYC).", "HSE06 band edges of a bulk crystal in our DFT code (48 atoms): 22 s on 60 vCPUs (AMD EPYC).", "r²SCAN+rVV10 relaxation of a slab in our DFT code, 5 runs (90 to 282 atoms): 104 to 3,569 s each on 16 vCPUs (AMD EPYC, Intel Xeon).", "r²SCAN+rVV10 single point of a slab in our DFT code, 2 runs (282 atoms): 274 to 298 s each on 60 vCPUs (Intel Xeon).", "r²SCAN+rVV10 single point of a slab in our DFT code, 3 runs (90 to 192 atoms): 68 to 515 s each on 16 vCPUs (Intel Xeon)."]}